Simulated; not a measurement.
{"material": "R3m InGaZnO₄(11-20) on Ibam SiSe₂(110)", "family": "junctions of semiconductors and insulators", "design": {"substrate": "SiSe2", "film": "InGaZnO4", "fit": 1}, "method": "One abrupt interface between two stoichiometric slabs in vacuum, at 0 K, with the film strained to the substrate. Indices are on the axes of each space group's standard setting. Each crystal was relaxed beforehand in r²SCAN+rVV10 in VASP. The learned potential PET-MAD ranked its faces and endings, and with D3 chose the arrangement, and but for magnetic metals and some other magnets set the film's thinning and inner displacements and each slab's far face, which DFT holds as they are. r²SCAN+rVV10 in our DFT code (PAW, 480 eV, dipole correction) relaxed up to 6 Å on each side of the interface, and the same atoms of each slab alone, for up to three pairs of endings. The values are those of the pair with the highest work of separation less the cost of its two cuts, which is the potential's less what the bare slabs gain in DFT. Band edges are those of the unstrained bulk crystals in HSE06, plus any spin–orbit shift from r²SCAN in VASP, lined up by the atoms' potentials in each slab's middle, and followed to the interface along any field there.", "check_against_measurements": {"summary": "The valence offsets were compared with published measurements on 103 pairs, whatever face was measured, and the conduction offsets on 40, many of them derived from measured gaps. They were 0.91 and 0.93 eV off (root mean square). Half of the valence offsets were within 0.38 eV, but 19 missed by over 1 eV, and the worst by 3.9 eV. Sorted afterwards, those with a face that is said to be made neutral by a partly filled plane, or with a warning of a field, did no better than predicting no change, and those with a gap of over 6 eV were about 1.2 eV off. The work and the dipole are unchecked. About a fifth of the library was added after this comparison: most of its magnets, ordered alloys and semimetals, every crystal of over 24 atoms, and those with Pr, Nd or a noble gas.", "properties": {"valence offset": {"bar": "missed, with a mean error in a change of 0.92 eV, against a bar of 0.35 and 1.76 for predicting no change", "least_change_taken_as_resolved": "0.95 eV"}, "conduction offset": {"bar": "missed, with a mean error in a change of 0.70 eV, against a bar of 0.35 and 1.42 for predicting no change", "least_change_taken_as_resolved": "0.95 eV"}}}, "known_limit": "Our DFT code often warns that a k-mesh, which is shifted off Γ, lacks the crystal's symmetry. For 107 bulk crystals with that warning, the HSE06 gaps were within 0.1 eV of VASP's. Its effect on the slabs is untested.", "warnings": ["InGaZnO₄ is a small ordered cell, which stands for a crystal whose mixed atoms are usually disordered. Its gap and band edges may differ from a random one's by a few tenths of an eV.", "Nothing tests how far the two crystals would react in time, or whether this interface could be grown. Other faces, endings or oxygen contents can give very different values."], "substrate": {"formula": "SiSe2", "space_group": "Ibam", "lattice_lengths_A": [6.008, 9.642, 5.851], "face": "(110)", "cells_in_the_ending": 1, "outer_planes_before_relaxing": "Se, Se at 1.3 Å, Si₂ at 1.7 Å, Se at 2.2 Å", "on_the_relaxed_bare_face": "each element's outermost atom lies at a depth of 0.0 Å for Se and 1.7 Å for Si", "hse06_gap_eV": 2.66, "r2scan_rvv10_gap_without_spin_orbit_coupling_eV": 2.04, "spin_orbit_coupling_included": true, "bare_ionisation_energy_eV": 6.19, "bare_electron_affinity_eV": 3.53}, "film": {"formula": "InGaZnO4", "space_group": "R3m", "lattice_lengths_A": [3.31, 3.31, 25.721], "face": "(11-20)", "cells_in_the_ending": 1, "outer_planes_before_relaxing": "InGaZnO₄, InGaZnO₄ at 1.7 Å", "on_the_relaxed_bare_face": "each element's outermost atom lies at a depth of 0.0 Å for O, 0.3 Å for In, 0.3 Å for Ga and 0.4 Å for Zn", "note": "The lattice lengths are the unstrained crystal's, and the bare levels the strained film's.", "hse06_gap_eV": 2.99, "r2scan_rvv10_gap_without_spin_orbit_coupling_eV": 1.71, "spin_orbit_coupling_included": true, "bare_ionisation_energy_eV": 7.19, "bare_electron_affinity_eV": 4.2}, "fit": "2 cells of InGaZnO₄(11-20) on 3 of SiSe₂(110), with [1-100] along [001], in 99.7 Å² and 226 atoms; the film is strained by +3.9% and −2.4% in the plane and −0.4% along its normal", "values": {"valence_offset_eV": -0.53, "conduction_offset_eV": -0.2, "work_of_separation_J_per_m2": 0.31, "shortest_distance_across_A": 2.9, "interface_dipole_eV": 0.47, "alignment": "staggered (type II), with the lower conduction edge in InGaZnO₄ and the higher valence edge in SiSe₂"}, "standard_errors": {}, "definitions": {"valence_offset_eV": "The film's valence edge less the substrate's.", "conduction_offset_eV": "The film's conduction edge less the substrate's.", "work_of_separation_J_per_m2": "The energy to part the interface into two relaxed slabs, with the film still strained.", "shortest_distance_across_A": "The shortest distance between an atom of the substrate and one of the film.", "interface_dipole_eV": "How far joining raises the film's levels against the substrate's, from where a common vacuum level puts them."}, "search": ["the learned potential PET-MAD, with D3's dispersion, relaxed 32 placings, and has a work of separation of 0.31 J/m² for this one", "SiSe₂ ends, before relaxing and in one cell of its face, in Se, Se at 1.3 Å, Si₂ at 1.7 Å, Se at 2.2 Å", "InGaZnO₄ ends, before relaxing and in one cell of its face, in InGaZnO₄, InGaZnO₄ at 1.7 Å"], "other_endings": [], "bonding": "shortest distance across 2.90 Å (O–Se, the film's atom first); contacts within 1.17 times their covalent radii and 0.7 Å of both atoms' shortest: In–Se 2.0 per nm² at 2.98–3.05 Å", "structure": {"cell_A": [[5.851, 0.0, 0.0], [-2.925, 17.04, 0.0], [0.0, 0.0, 50.4]], "symbols": "Se Se Si Si Se Se Se Se Si Si Se Se Se Se Si Si Se Se Se Se Si Si Se Se Se Se Si Si Se Se Se Se Si Si Se Se Se Se Si Si Se Se Se Se Si Si Se Se Se Se Si Si Se Se Se Se Si Si Se Se Se Se Si Si Se Se Se Se Si Si Se Se Zn In Ga O O O O Zn In Ga O O O O Zn In Ga O O O O Zn In Ga O O O O Zn In Ga O O O O Zn In Ga O O O O Zn In Ga O O O O Zn In Ga O O O O Zn In Ga O O O O Zn In Ga O O O O Zn In Ga O O O O Zn In Ga O O O O Zn In Ga O O O O Zn In Ga O O O O Zn In Ga O O O O Zn In Ga O O O O Zn In Ga O O O O Zn In Ga O O O O Zn In Ga O O O O Zn In Ga O O O O Zn In Ga O O O O Zn In Ga O O O O", "substrate_atoms": 72, "positions_from_the_learned_potential_A": [[-0.02, 3.57, 6.51], [2.91, 5.56, 7.85], [4.37, 3.85, 8.23], [1.44, 3.85, 8.23], [2.9, 2.14, 8.58], [-0.02, 4.13, 9.96], [-0.0, 0.34, 11.63], [2.93, 2.37, 12.9], [4.39, 0.67, 13.35], [1.46, 0.67, 13.35], [0.0, 4.66, 13.81], [0.0, 1.01, 15.07], [2.93, 2.84, 16.73], [-0.0, 4.87, 17.99], [1.46, 3.18, 18.45], [4.39, 3.18, 18.45], [0.0, 1.48, 18.91], [2.93, 3.51, 20.17], [0.55, 5.71, 22.1], [-0.23, 1.84, 22.75], [1.24, 0.19, 23.26], [4.18, 0.17, 23.32], [3.43, 4.14, 24.05], [2.68, 0.61, 24.95], [2.91, 9.25, 6.51], [-0.02, 11.24, 7.85], [1.44, 9.53, 8.23], [-1.48, 9.53, 8.23], [-0.02, 7.82, 8.58], [2.91, 9.81, 9.96], [2.93, 6.02, 11.63], [0.0, 8.05, 12.9], [1.46, 6.35, 13.35], [4.39, 6.35, 13.35], [2.93, 10.34, 13.81], [2.93, 6.69, 15.07], [-0.0, 8.52, 16.73], [2.93, 10.55, 17.99], [-1.46, 8.86, 18.45], [1.46, 8.86, 18.45], [2.93, 7.16, 18.91], [0.0, 9.19, 20.17], [3.3, 11.02, 21.9], [3.51, 7.62, 23.71], [-0.92, 5.83, 23.85], [2.01, 5.91, 23.85], [0.41, 9.8, 24.15], [0.54, 6.08, 25.58], [-0.02, 14.93, 6.51], [2.91, 16.92, 7.85], [-1.48, 15.21, 8.23], [1.44, 15.21, 8.23], [2.9, 13.5, 8.58], [-0.02, 15.49, 9.96], [0.0, 11.7, 11.63], [2.93, 13.73, 12.9], [-1.46, 12.03, 13.35], [1.46, 12.03, 13.35], [0.0, 16.02, 13.81], [0.0, 12.37, 15.07], [2.93, 14.2, 16.73], [0.0, 16.23, 17.99], [1.46, 14.54, 18.45], [-1.46, 14.54, 18.45], [0.0, 12.84, 18.91], [2.93, 14.87, 20.17], [-0.19, 16.68, 21.63], [0.33, 13.15, 23.1], [1.83, 11.5, 23.57], [-1.08, 11.43, 23.6], [2.74, 15.6, 23.98], [3.3, 12.08, 25.23], [1.03, 13.46, 43.51], [2.34, 10.31, 43.62], [3.98, 7.74, 43.6], [2.14, 8.05, 43.72], [4.08, 5.92, 43.83], [-1.55, 9.57, 43.89], [0.74, 11.62, 43.79], [-2.2, 13.75, 42.23], [-0.57, 10.72, 42.25], [1.21, 7.69, 42.14], [-0.69, 7.66, 42.08], [1.22, 5.72, 42.25], [1.23, 9.63, 41.91], [3.39, 11.75, 42.23], [0.69, 13.77, 40.48], [2.33, 10.8, 40.48], [4.15, 7.73, 40.48], [2.23, 7.6, 40.49], [4.11, 5.72, 40.54], [-1.65, 9.67, 40.52], [0.4, 11.82, 40.51], [-2.26, 13.75, 38.86], [-0.6, 10.72, 38.86], [1.23, 7.73, 38.86], [-0.71, 7.71, 38.86], [1.14, 5.76, 38.86], [1.31, 9.67, 38.86], [3.34, 11.78, 38.86], [0.66, 13.75, 37.21], [2.33, 10.72, 37.21], [4.15, 7.73, 37.21], [2.22, 7.71, 37.21], [4.06, 5.76, 37.21], [-1.61, 9.67, 37.21], [0.42, 11.78, 37.21], [-2.26, 13.75, 35.56], [-0.6, 10.72, 35.56], [1.23, 7.73, 35.56], [-0.71, 7.71, 35.56], [1.14, 5.76, 35.56], [1.31, 9.67, 35.56], [3.34, 11.78, 35.56], [0.66, 13.75, 33.92], [2.33, 10.72, 33.92], [4.15, 7.73, 33.92], [2.22, 7.71, 33.92], [4.06, 5.76, 33.92], [-1.61, 9.67, 33.92], [0.42, 11.78, 33.91], [-2.26, 13.75, 32.27], [-0.6, 10.72, 32.27], [1.23, 7.73, 32.27], [-0.71, 7.71, 32.27], [1.14, 5.76, 32.27], [1.31, 9.67, 32.27], [3.34, 11.78, 32.27], [0.7, 13.75, 30.66], [2.33, 10.79, 30.64], [4.15, 7.73, 30.65], [2.23, 7.61, 30.64], [4.1, 5.72, 30.59], [-1.64, 9.67, 30.61], [0.4, 11.81, 30.62], [-2.19, 13.73, 28.92], [-0.58, 10.72, 28.87], [1.21, 7.71, 28.99], [-0.7, 7.64, 29.05], [1.2, 5.73, 28.89], [1.23, 9.65, 29.19], [3.37, 11.74, 28.89], [1.02, 13.48, 27.64], [2.34, 10.33, 27.46], [3.99, 7.75, 27.51], [2.15, 8.06, 27.41], [4.04, 5.92, 27.3], [-1.53, 9.56, 27.25], [0.71, 11.65, 27.33], [2.49, 4.94, 43.51], [3.81, 1.79, 43.62], [2.52, 16.26, 43.6], [0.68, 16.57, 43.72], [2.62, 14.44, 43.83], [-0.09, 1.05, 43.89], [2.21, 3.1, 43.79], [-0.73, 5.23, 42.23], [0.89, 2.2, 42.25], [-0.25, 16.21, 42.14], [-2.16, 16.18, 42.08], [-0.24, 14.24, 42.25], [2.69, 1.11, 41.91], [4.85, 3.23, 42.23], [2.15, 5.25, 40.48], [3.79, 2.28, 40.48], [2.69, 16.25, 40.48], [0.77, 16.12, 40.49], [2.65, 14.24, 40.54], [-0.19, 1.15, 40.52], [1.86, 3.3, 40.51], [-0.8, 5.23, 38.86], [0.87, 2.2, 38.86], [-0.23, 16.25, 38.86], [-2.17, 16.23, 38.86], [-0.33, 14.28, 38.86], [2.78, 1.15, 38.86], [4.81, 3.26, 38.86], [2.13, 5.23, 37.21], [3.79, 2.2, 37.21], [2.69, 16.25, 37.21], [0.76, 16.23, 37.21], [2.6, 14.28, 37.21], [-0.15, 1.15, 37.21], [1.88, 3.26, 37.21], [-0.8, 5.23, 35.56], [0.87, 2.2, 35.56], [-0.23, 16.25, 35.56], [-2.17, 16.23, 35.56], [-0.33, 14.28, 35.56], [2.78, 1.15, 35.56], [4.81, 3.26, 35.56], [2.13, 5.23, 33.92], [3.79, 2.2, 33.92], [2.69, 16.25, 33.92], [0.76, 16.23, 33.92], [2.6, 14.28, 33.92], [-0.15, 1.15, 33.92], [1.88, 3.26, 33.91], [-0.8, 5.23, 32.27], [0.87, 2.2, 32.27], [-0.23, 16.25, 32.27], [-2.17, 16.23, 32.27], [-0.33, 14.28, 32.27], [2.78, 1.15, 32.27], [4.81, 3.26, 32.27], [2.14, 5.24, 30.64], [3.79, 2.28, 30.65], [2.7, 16.25, 30.65], [0.78, 16.12, 30.66], [2.65, 14.24, 30.59], [-0.18, 1.16, 30.6], [1.86, 3.3, 30.62], [-0.76, 5.23, 28.91], [0.9, 2.2, 28.88], [-0.23, 16.21, 29.02], [-2.14, 16.19, 29.05], [-0.25, 14.24, 28.9], [2.71, 1.12, 29.21], [4.86, 3.23, 28.88], [2.41, 4.96, 27.56], [3.83, 1.81, 27.5], [2.57, 16.26, 27.51], [0.74, 16.53, 27.48], [2.64, 14.42, 27.32], [-0.07, 1.05, 27.2], [2.2, 3.1, 27.37]], "relaxed_positions_A": [[-0.02, 3.57, 6.51], [2.91, 5.56, 7.85], [4.37, 3.85, 8.23], [1.44, 3.85, 8.23], [2.9, 2.14, 8.58], [-0.02, 4.13, 9.96], [0.0, 0.34, 11.63], [2.93, 2.37, 12.9], [4.39, 0.67, 13.35], [1.46, 0.67, 13.35], [0.0, 4.66, 13.81], [0.0, 1.01, 15.07], [2.93, 2.84, 16.73], [0.0, 4.87, 17.99], [1.46, 3.18, 18.45], [4.39, 3.18, 18.45], [0.0, 1.48, 18.91], [2.93, 3.51, 20.17], [0.52, 5.68, 22.09], [-0.23, 1.85, 22.75], [1.23, 0.2, 23.26], [4.18, 0.17, 23.32], [3.41, 4.14, 24.06], [2.68, 0.62, 24.95], [2.91, 9.25, 6.51], [-0.02, 11.24, 7.85], [1.44, 9.53, 8.23], [-1.48, 9.53, 8.23], [-0.02, 7.82, 8.58], [2.91, 9.81, 9.96], [2.93, 6.02, 11.63], [0.0, 8.05, 12.9], [1.46, 6.35, 13.35], [4.39, 6.35, 13.35], [2.93, 10.34, 13.81], [2.93, 6.69, 15.07], [0.0, 8.52, 16.73], [2.93, 10.55, 17.99], [-1.46, 8.86, 18.45], [1.46, 8.86, 18.45], [2.93, 7.16, 18.91], [0.0, 9.19, 20.17], [3.29, 11.03, 21.91], [3.48, 7.61, 23.63], [-0.94, 5.83, 23.84], [1.98, 5.91, 23.83], [0.41, 9.8, 24.16], [0.52, 6.1, 25.57], [-0.02, 14.93, 6.51], [2.91, 16.92, 7.85], [-1.48, 15.21, 8.23], [1.44, 15.21, 8.23], [2.9, 13.5, 8.58], [-0.02, 15.49, 9.96], [0.0, 11.7, 11.63], [2.93, 13.73, 12.9], [-1.46, 12.03, 13.35], [1.46, 12.03, 13.35], [0.0, 16.02, 13.81], [0.0, 12.37, 15.07], [2.93, 14.2, 16.73], [0.0, 16.23, 17.99], [1.46, 14.54, 18.45], [-1.46, 14.54, 18.45], [0.0, 12.84, 18.91], [2.93, 14.87, 20.17], [-0.2, 16.7, 21.62], [0.32, 13.14, 23.08], [1.82, 11.51, 23.59], [-1.09, 11.43, 23.61], [2.73, 15.6, 23.96], [3.29, 12.09, 25.24], [1.03, 13.46, 43.51], [2.34, 10.32, 43.61], [3.98, 7.74, 43.59], [2.14, 8.05, 43.72], [4.08, 5.92, 43.82], [-1.55, 9.57, 43.88], [0.74, 11.62, 43.79], [-2.2, 13.75, 42.22], [-0.57, 10.72, 42.24], [1.21, 7.69, 42.14], [-0.69, 7.66, 42.07], [1.22, 5.72, 42.25], [1.23, 9.64, 41.9], [3.39, 11.76, 42.23], [0.69, 13.77, 40.48], [2.33, 10.8, 40.47], [4.15, 7.73, 40.47], [2.23, 7.6, 40.48], [4.11, 5.72, 40.53], [-1.65, 9.68, 40.52], [0.39, 11.82, 40.5], [-2.26, 13.75, 38.86], [-0.6, 10.72, 38.85], [1.23, 7.73, 38.85], [-0.71, 7.71, 38.85], [1.14, 5.76, 38.85], [1.31, 9.67, 38.85], [3.34, 11.78, 38.85], [0.66, 13.75, 37.21], [2.33, 10.72, 37.21], [4.15, 7.73, 37.21], [2.22, 7.71, 37.21], [4.06, 5.76, 37.21], [-1.61, 9.67, 37.21], [0.42, 11.78, 37.21], [-2.26, 13.75, 35.56], [-0.6, 10.72, 35.56], [1.23, 7.73, 35.56], [-0.71, 7.71, 35.56], [1.14, 5.76, 35.56], [1.31, 9.67, 35.56], [3.34, 11.78, 35.56], [0.66, 13.75, 33.91], [2.33, 10.72, 33.91], [4.15, 7.73, 33.91], [2.22, 7.71, 33.91], [4.06, 5.76, 33.91], [-1.61, 9.67, 33.91], [0.42, 11.78, 33.91], [-2.26, 13.75, 32.26], [-0.6, 10.72, 32.26], [1.23, 7.73, 32.26], [-0.71, 7.71, 32.26], [1.14, 5.76, 32.26], [1.31, 9.67, 32.26], [3.34, 11.78, 32.26], [0.7, 13.75, 30.66], [2.33, 10.79, 30.64], [4.15, 7.73, 30.65], [2.23, 7.62, 30.63], [4.1, 5.72, 30.59], [-1.64, 9.67, 30.6], [0.39, 11.81, 30.61], [-2.18, 13.73, 28.92], [-0.58, 10.73, 28.87], [1.21, 7.71, 28.98], [-0.69, 7.64, 29.05], [1.21, 5.73, 28.88], [1.23, 9.65, 29.18], [3.37, 11.74, 28.88], [1.03, 13.48, 27.64], [2.34, 10.34, 27.46], [3.99, 7.76, 27.52], [2.16, 8.06, 27.41], [4.04, 5.92, 27.29], [-1.53, 9.56, 27.25], [0.71, 11.66, 27.33], [2.49, 4.94, 43.51], [3.81, 1.8, 43.61], [2.52, 16.26, 43.59], [0.68, 16.57, 43.72], [2.62, 14.44, 43.82], [-0.09, 1.05, 43.88], [2.21, 3.1, 43.79], [-0.73, 5.23, 42.22], [0.89, 2.2, 42.24], [-0.25, 16.21, 42.14], [-2.16, 16.18, 42.07], [-0.25, 14.24, 42.25], [2.69, 1.12, 41.9], [4.85, 3.24, 42.23], [2.15, 5.25, 40.48], [3.79, 2.28, 40.47], [2.69, 16.25, 40.47], [0.77, 16.12, 40.48], [2.65, 14.24, 40.53], [-0.19, 1.16, 40.52], [1.86, 3.3, 40.5], [-0.8, 5.23, 38.86], [0.87, 2.2, 38.85], [-0.23, 16.25, 38.85], [-2.17, 16.23, 38.85], [-0.33, 14.28, 38.85], [2.78, 1.15, 38.85], [4.81, 3.26, 38.85], [2.13, 5.23, 37.21], [3.79, 2.2, 37.21], [2.69, 16.25, 37.21], [0.76, 16.23, 37.21], [2.6, 14.28, 37.21], [-0.15, 1.15, 37.21], [1.88, 3.26, 37.21], [-0.8, 5.23, 35.56], [0.87, 2.2, 35.56], [-0.23, 16.25, 35.56], [-2.17, 16.23, 35.56], [-0.33, 14.28, 35.56], [2.78, 1.15, 35.56], [4.81, 3.26, 35.56], [2.13, 5.23, 33.91], [3.79, 2.2, 33.91], [2.69, 16.25, 33.91], [0.76, 16.23, 33.91], [2.6, 14.28, 33.91], [-0.15, 1.15, 33.91], [1.88, 3.26, 33.91], [-0.8, 5.23, 32.26], [0.87, 2.2, 32.26], [-0.23, 16.25, 32.26], [-2.17, 16.23, 32.26], [-0.33, 14.28, 32.26], [2.78, 1.15, 32.26], [4.81, 3.26, 32.26], [2.15, 5.24, 30.64], [3.79, 2.29, 30.65], [2.69, 16.25, 30.65], [0.78, 16.13, 30.66], [2.65, 14.24, 30.58], [-0.18, 1.16, 30.59], [1.85, 3.29, 30.61], [-0.75, 5.23, 28.9], [0.9, 2.2, 28.88], [-0.23, 16.21, 29.02], [-2.13, 16.2, 29.05], [-0.25, 14.24, 28.9], [2.71, 1.12, 29.21], [4.86, 3.23, 28.87], [2.43, 4.95, 27.57], [3.83, 1.81, 27.51], [2.58, 16.25, 27.52], [0.75, 16.53, 27.49], [2.66, 14.42, 27.31], [-0.06, 1.04, 27.19], [2.2, 3.1, 27.35]], "largest_force_eV_per_A": 0.048}, "run_times": ["structure search with the learned potential PET-MAD and D3 (226 atoms): 541 s on 16 vCPUs (AMD EPYC).", "r²SCAN+rVV10 potentials and edges of a bulk crystal in our DFT code, 2 runs (6 to 7 atoms): 6 to 7 s each on 16 vCPUs (AMD EPYC).", "HSE06 band edges of a bulk crystal in our DFT code, 2 runs (6 to 7 atoms): 10 to 11 s each on 16 vCPUs (AMD EPYC).", "r²SCAN+rVV10 relaxation of a slab in our DFT code, 3 runs (72 to 226 atoms): 158 to 1,063 s each on 16 vCPUs (Intel Xeon).", "r²SCAN+rVV10 single point of a slab in our DFT code, 3 runs (72 to 226 atoms): 58 to 537 s each on 16 vCPUs (Intel Xeon)."]}